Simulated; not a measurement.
{"formula": "AgNb13O33", "space_group": "C2", "property": "orbital make-up of the electronic states", "method": {"name": "r²SCAN, with Löwdin's projections of the states", "program": "our DFT code", "known_error": "In our tests on 61 crystals, our DFT code and VASP agreed within 0.05 eV on a centre and 1 point on a share nine times in ten, but another choice of orbitals often changes a share by 10 to 60% of itself, and typically moves a centre by 0.1 eV, or by 0.3 for an early metal's d and 0.7 for a metal's p."}, "notes": ["Our DFT code projects the states on free atoms' orbitals, made orthogonal by Löwdin's method, and our own script averages over energy, so counts and shares are approximate.", "A shell's centre is the mean energy of the middle 80% of its filled states, over all its element's atoms, and its marks are the means around their 10% and 90% points. Its count includes its share of the bonds, so a formally empty shell has one too.", "What a shell has below the lowest energy that is counted, as in the 2s bands of N, O and F, is left out, so its count can be short.", "Energies are from the valence-band top, and states are counted down to −12 eV. A shell may have gaps between its marks, so its centre is a mean and needn't be a level. Weight in a distant band can pull a mark far out, and the centre too.", "The shares of the highest filled and the lowest empty state are means over any states that are degenerate with them. Those within 0.3 eV can differ, since a flatter band nearby can outweigh that state.", "The rest of the states lies in shells that aren't named, such as most elements' outer s, or in no orbital, as between the atoms. Most metals' empty p shells aren't projected on, so their neighbours' counts and shares take in part of that weight.", "The remaining notes are on the crystal's structure and ground state.", "r²SCAN puts Cu's and Ag's filled d levels too high, so such a compound's gap is typically 0.8 to 1.5 eV too narrow, and can close."], "structure": {"cell": {"a": 22.446, "b": 3.823, "c": 15.457, "beta": 91.89}, "sites": [["Ag", "2a", 0, 0.0021, 0], ["Nb", "2b", 0, 0.4681, 0.5], ["Nb", "4c", 0.0703, 0.5289, 0.7284], ["Nb", "4c", 0.0864, 0.5014, 0.1761], ["Nb", "4c", 0.1359, 0.5024, 0.9678], ["Nb", "4c", 0.1555, 0.5032, 0.405], ["Nb", "4c", 0.2076, 0.002, 0.1253], ["Nb", "4c", 0.2248, 0.502, 0.6374], ["O", "2b", 0, 0.9967, 0.5], ["O", "4c", 0.0114, 0.5024, 0.2098], ["O", "4c", 0.0348, 0.5093, 0.6195], ["O", "4c", 0.067, 0.5019, 0.0438], ["O", "4c", 0.0711, 0.0081, 0.7458], ["O", "4c", 0.0822, 0.501, 0.4515], ["O", "4c", 0.1, 0.5046, 0.865], ["O", "4c", 0.1092, 0.0018, 0.1624], ["O", "4c", 0.1283, 0.5023, 0.2866], ["O", "4c", 0.1521, 0.0022, 0.9965], ["O", "4c", 0.1536, 0.5036, 0.6943], ["O", "4c", 0.1793, 0.0026, 0.3998], ["O", "4c", 0.1811, 0.502, 0.1108], ["O", "4c", 0.1956, 0.5024, 0.5261], ["O", "4c", 0.2224, 0.502, 0.9309], ["O", "4c", 0.2323, 0.0022, 0.2354], ["O", "4c", 0.2492, 0.0023, 0.6377]], "relaxed_in": "r²SCAN", "starting_structure": "a guess, made by putting other elements into another crystal's structure, and relaxing or resizing it with learned potentials"}, "values": {"filled_shells": {"Ag 4d": {"electrons_per_atom": 9.9, "centre_eV": -1.52, "lower_mark_eV": -2.8, "upper_mark_eV": -0.6}, "Nb 4d": {"electrons_per_atom": 2.5, "centre_eV": -4.13, "lower_mark_eV": -5.7, "upper_mark_eV": -2.2}, "O 2p": {"electrons_per_atom": 4.8, "centre_eV": -2.87, "lower_mark_eV": -5.2, "upper_mark_eV": -1.1}}, "shares_within_0.3_eV_of_the_valence_band_top_percent": {"O 2p": 53, "Ag 4d": 41, "Nb 4d": 4, "the rest": 2}, "shares_within_0.3_eV_of_the_conduction_band_bottom_percent": {"Nb 4d": 95, "O 2p": 4, "the rest": 1}, "shares_of_the_highest_filled_state_percent": {"Ag 4d": 48, "O 2p": 47, "Nb 4d": 2, "the rest": 2}, "shares_of_the_lowest_empty_state_percent": {"Nb 4d": 97, "O 2p": 2}}, "ground_state": {"method": "r²SCAN", "program": "our DFT code", "energy_above_hull_meV_per_atom": 0, "magnetic_order": "none"}, "run_times": {"this_property": ["Our DFT code, r²SCAN single point with density of states (47 atoms, 147 k-points, 900-point k-mesh for the density of states): 16 min on 16 vCPUs (AMD EPYC)."]}}